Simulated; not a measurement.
{"series": "Mn clusters on bare θ-TaN(0001), ending in Ta", "what_changes": "the number of atoms", "about": "These values are gathered from the members' own records, and the series may have further members that aren't given here. A pair of members is compared in the methods that have both. The methods disagree on it if two put it in opposite orders, each by more than any stated margin, and it's otherwise too close to tell if one is within that margin. Signs are counted likewise. A percentage is null where the mean size is within the margin. Agreement between methods doesn't show that they're right.", "quantities": [{"quantity": "binding of the last atom, against a lone adatom, in eV", "methods_and_checks": ["Slab DFT in our DFT code, on the lowest flat and heaped clusters that a search with learned potentials and DFT found. Each semilocal method relaxed those, and any hybrid's or VASP's values are single points. A positive binding is a gain. One that breaks or much stretches a bond of the slab counts as reacted, and is used only where no other was found, or where most clusters react. A cluster is heaped if an atom sits on top of others, or stands over 1.2 Å above one and clearly further from the slab, so an upright one counts. Any other is called flat, and can be tilted, puckered or even three-dimensional. Either may be a saddle. This method missed our own marks against measurements. In r²SCAN+rVV10, dimers' binding on metals had a median error of 47% (0.09 eV; always guessing the measured median gives 34%), too strong in 6 of 14, with the right sign in 10 of 11 changes over 0.1 eV. Lone atoms' binding, nearly all on metals, had a median error of 26% (0.53 eV; always guessing the measured median gives 15%), too strong in 21 of 26, with the right sign in 48 of 62 changes over 0.1 eV. Whether the flat cluster of six is the lower gave the observed wetting in 50 of 59 pairs, and wrongly said 'wets' in 9 and 'does not wet' in 0, while guessing that metals alone are wetted gets 50. No nitride, silica or passivated face was among these. The search can miss a form's lowest cluster, and the slab, its mesh or a sheet's cell can be too small. A search of twice the effort from another seed, on 25 random pairs whose surface mostly stays intact, ended over 0.1 eV lower for 8 of 129 structures and as much higher for 1 (by at most 1.2 eV, or 11% of that one's binding against free atoms). It found 6 forms that the first hadn't, and missed 3. With a denser mesh (and a metal one layer thicker) or a wider sheet, the binding per atom of 12 clusters of four against free atoms moved by at most 0.09 eV (2%). Heaped less flat moved by at most 0.11 eV (10% of its mean size), but for one case whose new search missed the lowest heap, by 2.0 eV."], "members": [{"member": "2 atoms", "note": "In r²SCAN+rVV10 its lone adatom is another, from a wider search. Its own record lists doubts.", "PBEsol": 0.39, "RPBE": -0.15}, {"member": "3 atoms", "note": "In r²SCAN+rVV10 its lone adatom is another, from a wider search. Its own record lists doubts.", "PBEsol": 0.55, "r²SCAN+rVV10": 0.72, "RPBE": 0.62}, {"member": "4 atoms", "note": "In r²SCAN+rVV10 its lone adatom is another, from a wider search. Its own record lists doubts.", "PBEsol": 0.34, "RPBE": 0.07}, {"member": "5 atoms", "note": "In r²SCAN+rVV10 its lone adatom is another, from a wider search. Its own record lists doubts.", "PBEsol": 0.65, "RPBE": 0.16}, {"member": "6 atoms", "note": "In r²SCAN+rVV10 its lone adatom is another, from a wider search. Its own record lists doubts.", "PBEsol": 0.63, "RPBE": 0.39}]}, {"quantity": "heaped less flat, for the whole cluster (positive if flat is lower), in eV", "methods_and_checks": ["Slab DFT in our DFT code, on the lowest flat and heaped clusters that a search with learned potentials and DFT found. Each semilocal method relaxed those, and any hybrid's or VASP's values are single points. A positive binding is a gain. One that breaks or much stretches a bond of the slab counts as reacted, and is used only where no other was found, or where most clusters react. A cluster is heaped if an atom sits on top of others, or stands over 1.2 Å above one and clearly further from the slab, so an upright one counts. Any other is called flat, and can be tilted, puckered or even three-dimensional. Either may be a saddle. This method missed our own marks against measurements. In r²SCAN+rVV10, dimers' binding on metals had a median error of 47% (0.09 eV; always guessing the measured median gives 34%), too strong in 6 of 14, with the right sign in 10 of 11 changes over 0.1 eV. Lone atoms' binding, nearly all on metals, had a median error of 26% (0.53 eV; always guessing the measured median gives 15%), too strong in 21 of 26, with the right sign in 48 of 62 changes over 0.1 eV. Whether the flat cluster of six is the lower gave the observed wetting in 50 of 59 pairs, and wrongly said 'wets' in 9 and 'does not wet' in 0, while guessing that metals alone are wetted gets 50. No nitride, silica or passivated face was among these. The search can miss a form's lowest cluster, and the slab, its mesh or a sheet's cell can be too small. A search of twice the effort from another seed, on 25 random pairs whose surface mostly stays intact, ended over 0.1 eV lower for 8 of 129 structures and as much higher for 1 (by at most 1.2 eV, or 11% of that one's binding against free atoms). It found 6 forms that the first hadn't, and missed 3. With a denser mesh (and a metal one layer thicker) or a wider sheet, the binding per atom of 12 clusters of four against free atoms moved by at most 0.09 eV (2%). Heaped less flat moved by at most 0.11 eV (10% of its mean size), but for one case whose new search missed the lowest heap, by 2.0 eV."], "members": [{"member": "4 atoms", "note": "In r²SCAN+rVV10 its lone adatom is another, from a wider search. Its own record lists doubts.", "PBEsol": 1.45, "r²SCAN+rVV10": 1.66, "RPBE": 1.31}, {"member": "5 atoms", "note": "In r²SCAN+rVV10 its lone adatom is another, from a wider search. Its own record lists doubts.", "PBEsol": 1.54, "r²SCAN+rVV10": 1.14, "RPBE": 1.19}, {"member": "6 atoms", "note": "In r²SCAN+rVV10 its lone adatom is another, from a wider search. Its own record lists doubts.", "PBEsol": 1.13}], "agreement": {"margin": 0.05, "all methods": {"on_each_member's_sign": {"agree": 2, "disagree": 0}, "on_each_pair's_order": {"agree": 0, "disagree": 1}}, "r²SCAN+rVV10 against PBEsol": {"on_each_member's_sign": {"agree": 2, "disagree": 0}, "on_each_pair's_order": {"agree": 0, "disagree": 1}, "mean_difference": -0.095, "mean_absolute_difference_as_percent_of_the_mean_size": 20.4, "mean_absolute_difference_in_changes_between_members_as_percent_of_their_mean_size": 677.8}, "RPBE against PBEsol": {"on_each_member's_sign": {"agree": 2, "disagree": 0}, "on_each_pair's_order": {"agree": 0, "disagree": 1}, "mean_difference": -0.245, "mean_absolute_difference_as_percent_of_the_mean_size": 16.4, "mean_absolute_difference_in_changes_between_members_as_percent_of_their_mean_size": 233.3}}}]}